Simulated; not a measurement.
{"series": "Single impacts of Ar at 15 eV on Mo(110), along the normal, aimed at a point 0.1 Å from the middle of the widest gap between the top atoms", "what_changes": "the surface's ending or coverage, and with it the atoms at the aim", "about": "These values are gathered from the members' own records, and the series may have further members that aren't given here. A pair of members is compared in the methods that have both. The methods disagree on it if two put it in opposite orders, each by more than any stated margin, and it's otherwise too close to tell if one is within that margin. Signs are counted likewise. A percentage is null where the mean size is within the margin. Agreement between methods doesn't show that they're right.", "quantities": [{"quantity": "the share of its energy that the projectile takes away, in %", "methods_and_checks": [{"for": ["Mo(110), with half a layer of O in threefold hollows (2×1)"], "about": "Each value is from one trajectory of a neutral atom into a slab at rest, by Born–Oppenheimer dynamics in VASP in the functional that is named. It hasn't been checked against measurements. The periodic cells are small, which can change what leaves and the damage. Such cells were tested against much larger ones with Ar, on a learned potential. Where either cell lost an atom off its top, both lost as many in about 70%. The counts of broken bonds differed by 28% of their mean. Bonds are judged by distance."}, {"for": ["bare Mo(110)"], "about": "Each value is from one trajectory of a neutral atom into a slab at rest, by Born–Oppenheimer dynamics in VASP in the functional that is named. In r²SCAN this method passed our check against measured scattering and trapping of noble gases on Pt and W, which doesn't test damage or sputtering. The periodic cells are small, which can change what leaves and the damage. Such cells were tested against much larger ones with Ar, on a learned potential. Where either cell lost an atom off its top, both lost as many in about 70%. The counts of broken bonds differed by 28% of their mean. Bonds are judged by distance."}], "members": [{"member": "Mo(110), with half a layer of O in threefold hollows (2×1)", "note": "In r²SCAN: The Ar is reflected, and keeps 3.43 eV (22.9% of its energy). Nothing else leaves within 201 fs. No bond is left broken or new.", "r²SCAN": 22.9}, {"member": "bare Mo(110)", "note": "In r²SCAN: The Ar is reflected, and keeps 3.12 eV (20.8% of its energy). Nothing else leaves within 211 fs. No bond is left broken or new.", "r²SCAN": 20.8}]}, {"quantity": "the projectile's greatest depth beneath the top layer of Mo atoms, in Å", "methods_and_checks": [{"for": ["Mo(110), with half a layer of O in threefold hollows (2×1)"], "about": "Each value is from one trajectory of a neutral atom into a slab at rest, by Born–Oppenheimer dynamics in VASP in the functional that is named. It hasn't been checked against measurements. That layer's height is the one above which the slab at rest has about one such atom per 30 Å²."}, {"for": ["bare Mo(110)"], "about": "Each value is from one trajectory of a neutral atom into a slab at rest, by Born–Oppenheimer dynamics in VASP in the functional that is named. In r²SCAN this method passed our check against measured scattering and trapping of noble gases on Pt and W, which doesn't test damage or sputtering. That layer's height is the one above which the slab at rest has about one such atom per 30 Å²."}], "members": [{"member": "Mo(110), with half a layer of O in threefold hollows (2×1)", "note": "Its highest Mo, which is bonded to 10 Mo and 2 O, lies 0.0 Å above that layer, and its highest atom of any kind 1.1 Å.", "r²SCAN": -0.72}, {"member": "bare Mo(110)", "note": "Its highest Mo, which is bonded to 10 Mo, lies 0.0 Å above that layer, and its highest atom of any kind 0.0 Å.", "r²SCAN": -0.66}]}, {"quantity": "the greatest kinetic energy of any of the slab's atoms, in eV", "methods_and_checks": [{"for": ["Mo(110), with half a layer of O in threefold hollows (2×1)"], "about": "Each value is from one trajectory of a neutral atom into a slab at rest, by Born–Oppenheimer dynamics in VASP in the functional that is named. It hasn't been checked against measurements."}, {"for": ["bare Mo(110)"], "about": "Each value is from one trajectory of a neutral atom into a slab at rest, by Born–Oppenheimer dynamics in VASP in the functional that is named. In r²SCAN this method passed our check against measured scattering and trapping of noble gases on Pt and W, which doesn't test damage or sputtering."}], "members": [{"member": "Mo(110), with half a layer of O in threefold hollows (2×1)", "r²SCAN": 2.5}, {"member": "bare Mo(110)", "r²SCAN": 2.72}]}, {"quantity": "the potential energy at the step with the greatest force on the projectile, in eV", "methods_and_checks": ["Single points in VASP on structures from one r²SCAN trajectory for each member, counted from the slab at rest and the projectile far away. All the methods share those structures, and what an impact leaves is partly chance, so their agreement doesn't make a jump between members a trend. No such energy has been checked against a measurement."], "members": [{"member": "Mo(110), with half a layer of O in threefold hollows (2×1)", "r²SCAN": 10.41, "r²SCAN+rVV10": 10.17, "PBEsol": 9.43, "RPBE": 11.15}, {"member": "bare Mo(110)", "r²SCAN": 10.32, "r²SCAN+rVV10": 10.08, "PBEsol": 9.27, "RPBE": 11.12}], "agreement": {"margin": 0.2, "all methods": {"on_each_member's_sign": {"agree": 2, "disagree": 0}, "on_each_pair's_order": {"agree": 0, "disagree": 0, "too_close_to_tell": 1}}, "r²SCAN+rVV10 against r²SCAN": {"on_each_member's_sign": {"agree": 2, "disagree": 0}, "on_each_pair's_order": {"agree": 0, "disagree": 0, "too_close_to_tell": 1}, "mean_difference": -0.24, "mean_absolute_difference_as_percent_of_the_mean_size": 2.3, "mean_absolute_difference_in_changes_between_members_as_percent_of_their_mean_size": null}, "PBEsol against r²SCAN": {"on_each_member's_sign": {"agree": 2, "disagree": 0}, "on_each_pair's_order": {"agree": 0, "disagree": 0, "too_close_to_tell": 1}, "mean_difference": -1.02, "mean_absolute_difference_as_percent_of_the_mean_size": 9.8, "mean_absolute_difference_in_changes_between_members_as_percent_of_their_mean_size": null}, "RPBE against r²SCAN": {"on_each_member's_sign": {"agree": 2, "disagree": 0}, "on_each_pair's_order": {"agree": 0, "disagree": 0, "too_close_to_tell": 1}, "mean_difference": 0.77, "mean_absolute_difference_as_percent_of_the_mean_size": 7.4, "mean_absolute_difference_in_changes_between_members_as_percent_of_their_mean_size": null}}}]}